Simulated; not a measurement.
{"formula": "KBe4SbO7", "space_group": "P6_3mc", "property": "effective masses", "method": {"name": "r²SCAN without spin–orbit coupling or phonons, as the bare bands' conductivity masses, averaged over each edge's carriers at 300 K", "program": "The DFT code and BoltzTraP2 26.3.1", "known_error": "We have no test on bands as narrow as its holes', whose masses depend strongly on the functional, and whose real carriers often hop as small polarons, while in our tests the electrons' masses of 12 semiconductors were 8% off HSE06's."}, "notes": ["A carrier's mass is the harmonic mean over directions.", "The distance to the next band is the least at one k-point, among the states within 0.1 eV of the edge.", "The remaining notes are on the crystal's structure and ground state.", "The gap in r²SCAN is typically 20 to 30% too narrow, by our tests."], "structure": {"cell": {"a": 5.479, "c": 8.936}, "sites": [["K", "2b", "1/3", "2/3", 0], ["Be", "2a", 0, 0, 0.0639], ["Be", "6c", 0.1659, 0.8341, 0.3119], ["Sb", "2b", "1/3", "2/3", 0.6248], ["O", "2a", 0, 0, 0.25], ["O", "6c", 0.1616, 0.8384, 0.4967], ["O", "6c", 0.4956, 0.5044, 0.2535]], "relaxed_in": "r²SCAN", "starting_structure": "a guess, made by putting other elements into another crystal's structure, and relaxing or resizing it with learned potentials"}, "values": {"electron_mass_mₑ": 0.63, "electron_masses_by_direction_mₑ": {"in the ab plane": 0.49, "along c": 1.4}, "electron_density_of_states_mass_mₑ": 0.71, "effective_density_of_conduction_states_at_300_K_per_cm3": 1.5e+19, "conduction_bottom_at": "Γ", "distance_to_the_next_conduction_band_eV": 0.03, "hole_mass_mₑ": 4.1, "hole_masses_by_direction_mₑ": {"in the ab plane": 7.5, "along c": 2.2}, "hole_density_of_states_mass_mₑ": 5.9, "effective_density_of_valence_states_at_300_K_per_cm3": 3.6e+20, "valence_top_at": "Γ", "distance_to_the_next_valence_band_eV": 0.02}, "ground_state": {"method": "r²SCAN", "program": "dft", "energy_above_hull_meV_per_atom": 0, "magnetic_order": "none"}, "run_times": {"this_property": ["r²SCAN single point with band energies, 5 runs (26 atoms, 75 k-points): from 13 s (bands at 30 k-points) to 46 s (bands at 193 k-points) on 16 vCPUs (Intel Xeon), summing to 2.5 min.", "BoltzTraP2, band interpolation and Boltzmann transport (26 atoms, 8 bands, 370 irreducible k-points): 8 s on 4 vCPUs (Intel Xeon).", "Together these used 41 vCPU-minutes."]}}